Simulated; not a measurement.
{"series": "Wet etching by HF₂⁻, with 2 further water molecules: MH₂ with two M′H₃ groups, one of which leaves", "what_changes": "the elements M and M′", "about": "These values are gathered from the members' own records, and the series may have further members that aren't given here. A pair of members is compared in the methods that have both. The methods disagree on it if two put it in opposite orders, each by more than any stated margin, and it's otherwise too close to tell if one is within that margin. Signs are counted likewise. A percentage is null where the mean size is within the margin. Agreement between methods doesn't show that they're right.", "quantities": [{"quantity": "the free-energy barrier at 25 °C, in kJ/mol, as the largest rise from the separate reactants, their complex or an intermediate", "methods_and_checks": ["Each cluster is a free molecule, whose name gives the bond that breaks after a dash, or as atoms 1 and 2 of its SMILES, and one step's rate isn't a film's etch rate. The functionals' values are def2-TZVPD single points by PySCF 2.15.1, in SMD water unless another continuum is named, on B3LYP-D4's structures, which a learned potential proposed, and with B3LYP-D4's vibrations. Any CCSD(T) is Psi4 1.11's DLPNO, with MP2's correction to the basis limit and ωB97M-V's solvation. The separate reactants are the cluster alone, and the etchant with its waters, each at 1 mol/L but for water, which is pure. Every method's barrier is along the path whose top is the lowest found by ωB97M-V, though it may start from a minimum beside that path, and every method's highest free energy is on that same path, which needn't be the lowest by the other methods. These calculations missed their check against measurements. ωB97M-V's barriers are 13 kJ/mol (17%) off on average for molecules in water, and order 49 of 53 clearly different pairs rightly, but its differences are about as far off as the measured ones are large. Against films' etch rates it's 27 kJ/mol (30%) off for Si, Ge and their compounds, and 44 (54%) too low for metals' oxides. It orders only 24 of 35 clear pairs of films rightly, and wrongly makes nitride faster than silica in dilute HF, and Ge slower than Si in H₂O₂."], "members": [{"member": "SiH₂(SiH₃)–SiH₃", "note": "Associative.", "ωB97M-V": 105.5, "PBE0-D3(BJ)": 115.6, "r²SCAN-D4": 104.2, "LC-ωPBE-D3(BJ)": 126.2, "CCSD(T)": 124.3, "ωB97M-V in C-PCM": 105.3}, {"member": "SiH₂(GeH₃)–GeH₃", "note": "Associative.", "ωB97M-V": 89.7, "PBE0-D3(BJ)": 102.1, "r²SCAN-D4": 88.0, "LC-ωPBE-D3(BJ)": 112.8, "ωB97M-V in C-PCM": 91.7}, {"member": "GeH₂(SiH₃)–SiH₃", "note": "Direct.", "ωB97M-V": 164.9, "PBE0-D3(BJ)": 170.7, "r²SCAN-D4": 160.2, "LC-ωPBE-D3(BJ)": 179.2, "CCSD(T)": 184.9, "ωB97M-V in C-PCM": 169.4}, {"member": "GeH₂(GeH₃)–GeH₃", "note": "Direct. Its record lists a doubt.", "ωB97M-V": 155.1, "PBE0-D3(BJ)": 164.8, "r²SCAN-D4": 157.2, "LC-ωPBE-D3(BJ)": 174.2, "ωB97M-V in C-PCM": 160.9}], "agreement": {"margin": 4.0, "all methods": {"on_each_member's_sign": {"agree": 4, "disagree": 0}, "on_each_pair's_order": {"agree": 5, "disagree": 0, "too_close_to_tell": 1}}, "PBE0-D3(BJ) against ωB97M-V": {"on_each_member's_sign": {"agree": 4, "disagree": 0}, "on_each_pair's_order": {"agree": 6, "disagree": 0}, "mean_difference": 9.5, "mean_absolute_difference_as_percent_of_the_mean_size": 7.4, "mean_absolute_difference_in_changes_between_members_as_percent_of_their_mean_size": 7.3}, "r²SCAN-D4 against ωB97M-V": {"on_each_member's_sign": {"agree": 4, "disagree": 0}, "on_each_pair's_order": {"agree": 5, "disagree": 0, "too_close_to_tell": 1}, "mean_difference": -1.4, "mean_absolute_difference_as_percent_of_the_mean_size": 1.9, "mean_absolute_difference_in_changes_between_members_as_percent_of_their_mean_size": 7.6}, "LC-ωPBE-D3(BJ) against ωB97M-V": {"on_each_member's_sign": {"agree": 4, "disagree": 0}, "on_each_pair's_order": {"agree": 6, "disagree": 0}, "mean_difference": 19.3, "mean_absolute_difference_as_percent_of_the_mean_size": 15.0, "mean_absolute_difference_in_changes_between_members_as_percent_of_their_mean_size": 10.2}, "ωB97M-V in C-PCM against ωB97M-V": {"on_each_member's_sign": {"agree": 4, "disagree": 0}, "on_each_pair's_order": {"agree": 6, "disagree": 0}, "mean_difference": 3.03, "mean_absolute_difference_as_percent_of_the_mean_size": 2.4, "mean_absolute_difference_in_changes_between_members_as_percent_of_their_mean_size": 7.4}, "CCSD(T) against ωB97M-V": {"on_each_member's_sign": {"agree": 2, "disagree": 0}, "on_each_pair's_order": {"agree": 1, "disagree": 0}, "mean_difference": 19.4, "mean_absolute_difference_as_percent_of_the_mean_size": 14.3, "mean_absolute_difference_in_changes_between_members_as_percent_of_their_mean_size": 2.0}}}, {"quantity": "the path's highest free energy above the separate reactants at 25 °C, in kJ/mol", "methods_and_checks": ["Each cluster is a free molecule, whose name gives the bond that breaks after a dash, or as atoms 1 and 2 of its SMILES, and one step's rate isn't a film's etch rate. The functionals' values are def2-TZVPD single points by PySCF 2.15.1, in SMD water unless another continuum is named, on B3LYP-D4's structures, which a learned potential proposed, and with B3LYP-D4's vibrations. Any CCSD(T) is Psi4 1.11's DLPNO, with MP2's correction to the basis limit and ωB97M-V's solvation. The separate reactants are the cluster alone, and the etchant with its waters, each at 1 mol/L but for water, which is pure. Every method's barrier is along the path whose top is the lowest found by ωB97M-V, though it may start from a minimum beside that path, and every method's highest free energy is on that same path, which needn't be the lowest by the other methods. These calculations missed their check against measurements. ωB97M-V's barriers are 13 kJ/mol (17%) off on average for molecules in water, and order 49 of 53 clearly different pairs rightly, but its differences are about as far off as the measured ones are large. Against films' etch rates it's 27 kJ/mol (30%) off for Si, Ge and their compounds, and 44 (54%) too low for metals' oxides. It orders only 24 of 35 clear pairs of films rightly, and wrongly makes nitride faster than silica in dilute HF, and Ge slower than Si in H₂O₂."], "members": [{"member": "SiH₂(SiH₃)–SiH₃", "ωB97M-V": 105.5, "PBE0-D3(BJ)": 115.6, "r²SCAN-D4": 104.2, "LC-ωPBE-D3(BJ)": 126.2, "CCSD(T)": 124.3, "ωB97M-V in C-PCM": 105.3}, {"member": "SiH₂(GeH₃)–GeH₃", "ωB97M-V": 89.7, "PBE0-D3(BJ)": 102.1, "r²SCAN-D4": 88.0, "LC-ωPBE-D3(BJ)": 112.8, "ωB97M-V in C-PCM": 91.7}, {"member": "GeH₂(SiH₃)–SiH₃", "ωB97M-V": 164.9, "PBE0-D3(BJ)": 170.7, "r²SCAN-D4": 160.2, "LC-ωPBE-D3(BJ)": 179.2, "CCSD(T)": 184.9, "ωB97M-V in C-PCM": 169.4}, {"member": "GeH₂(GeH₃)–GeH₃", "ωB97M-V": 155.1, "PBE0-D3(BJ)": 164.8, "r²SCAN-D4": 157.2, "LC-ωPBE-D3(BJ)": 174.2, "ωB97M-V in C-PCM": 160.9}], "agreement": {"margin": 4.0, "all methods": {"on_each_member's_sign": {"agree": 4, "disagree": 0}, "on_each_pair's_order": {"agree": 5, "disagree": 0, "too_close_to_tell": 1}}, "PBE0-D3(BJ) against ωB97M-V": {"on_each_member's_sign": {"agree": 4, "disagree": 0}, "on_each_pair's_order": {"agree": 6, "disagree": 0}, "mean_difference": 9.5, "mean_absolute_difference_as_percent_of_the_mean_size": 7.4, "mean_absolute_difference_in_changes_between_members_as_percent_of_their_mean_size": 7.3}, "r²SCAN-D4 against ωB97M-V": {"on_each_member's_sign": {"agree": 4, "disagree": 0}, "on_each_pair's_order": {"agree": 5, "disagree": 0, "too_close_to_tell": 1}, "mean_difference": -1.4, "mean_absolute_difference_as_percent_of_the_mean_size": 1.9, "mean_absolute_difference_in_changes_between_members_as_percent_of_their_mean_size": 7.6}, "LC-ωPBE-D3(BJ) against ωB97M-V": {"on_each_member's_sign": {"agree": 4, "disagree": 0}, "on_each_pair's_order": {"agree": 6, "disagree": 0}, "mean_difference": 19.3, "mean_absolute_difference_as_percent_of_the_mean_size": 15.0, "mean_absolute_difference_in_changes_between_members_as_percent_of_their_mean_size": 10.2}, "ωB97M-V in C-PCM against ωB97M-V": {"on_each_member's_sign": {"agree": 4, "disagree": 0}, "on_each_pair's_order": {"agree": 6, "disagree": 0}, "mean_difference": 3.03, "mean_absolute_difference_as_percent_of_the_mean_size": 2.4, "mean_absolute_difference_in_changes_between_members_as_percent_of_their_mean_size": 7.4}, "CCSD(T) against ωB97M-V": {"on_each_member's_sign": {"agree": 2, "disagree": 0}, "on_each_pair's_order": {"agree": 1, "disagree": 0}, "mean_difference": 19.4, "mean_absolute_difference_as_percent_of_the_mean_size": 14.3, "mean_absolute_difference_in_changes_between_members_as_percent_of_their_mean_size": 2.0}}}]}